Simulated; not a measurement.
{"formula": "Ca4PAt5", "space_group": "C2/m", "property": "orbital make-up of the electronic states", "method": {"name": "r²SCAN+rVV10, with Löwdin's projections of the states", "program": "our DFT code", "known_error": "In our tests on 61 crystals, our DFT code and VASP agreed within 0.05 eV on a centre and 1 point on a share nine times in ten, but another choice of orbitals often changes a share by 10 to 60% of itself, and typically moves a centre by 0.1 eV, or by 0.3 for an early metal's d and 0.7 for a metal's p."}, "notes": ["Our DFT code projects the states on free atoms' orbitals, made orthogonal by Löwdin's method, and our own script averages over energy, so counts and shares are approximate.", "A shell's centre is the mean energy of the middle 80% of its filled states, over all its element's atoms, and its marks are the means around their 10% and 90% points. Its count includes its share of the bonds, so a formally empty shell has one too.", "Energies are from the valence-band top, and states are counted down to −17 eV. A shell may have gaps between its marks, so its centre is a mean and needn't be a level. Weight in a distant band can pull a mark far out, and the centre too.", "The shares of the highest filled and the lowest empty state are means over any states that are degenerate with them. Those within 0.3 eV can differ, since a flatter band nearby can outweigh that state.", "The rest of the states lies in shells that aren't named, such as most elements' outer s, or in no orbital, as between the atoms. Most metals' empty p shells aren't projected on, so their neighbours' counts and shares take in part of that weight.", "The empty d shell of Ca is projected on for the shares, and not for the counts.", "The d shell of Ca is wide enough to take in part of the neighbours' states, so its weight in the filled states can be too high.", "These states are calculated without spin–orbit coupling, which would split At 6p.", "The remaining notes are on the crystal's structure and ground state.", "Nearly all the compounds of At from which the hull is built are copies of like elements' compounds, so a missing competing phase is likelier than usual.", "Spin–orbit coupling, left out unless a result names it, is strong in At. In our r²SCAN tests it raised four astatides' formation energies by 0.2 eV per At atom, lowered KAtF₄'s by as much, and narrowed the astatides' gaps by up to 0.9 eV.", "The gap in r²SCAN+rVV10 is typically 20 to 30% too narrow, by our tests.", "With spin–orbit coupling a gap in r²SCAN+rVV10 is usually too narrow, so it needn't be nearer the real one than the gap without."], "values": {"filled_shells": {"P 3p": {"electrons_per_atom": 5.0, "centre_eV": -0.54, "lower_mark_eV": -1.6, "upper_mark_eV": -0.2}, "At 6p": {"electrons_per_atom": 5.7, "centre_eV": -2.03, "lower_mark_eV": null, "upper_mark_eV": -1.0}}, "shares_within_0.3_eV_of_the_valence_band_top_percent": {"P 3p": 64, "Ca 3d": 19, "At 6p": 15, "the rest": 2}, "shares_within_0.3_eV_of_the_conduction_band_bottom_percent": {"Ca 3d": 87, "At 6p": 3, "the rest": 10}, "shares_of_the_highest_filled_state_percent": {"P 3p": 65, "At 6p": 17, "Ca 3d": 16, "the rest": 1}, "shares_of_the_lowest_empty_state_percent": {"Ca 3d": 88, "At 6p": 2, "the rest": 10}}, "structure": {"cell": {"a": 19.567, "b": 4.401, "c": 8.877, "beta": 103.33}, "sites": [["Ca", "4i", 0.1496, 0, 0.0778], ["Ca", "4i", 0.498, 0, 0.7836], ["P", "2a", 0, 0, 0], ["At", "2c", 0, 0, 0.5], ["At", "4i", 0.3303, 0, 0.6565], ["At", "4i", 0.3302, 0, 0.1765]], "relaxed_in": "r²SCAN+rVV10", "starting_structure": "a guess, made by putting other elements into another crystal's structure, with its cell estimated from like compounds, by learned potentials and a fit to DFT's volumes"}, "ground_state": {"method": "r²SCAN+rVV10", "program": "our DFT code", "energy_above_hull_meV_per_atom": 12, "magnetic_order": "none"}, "notes_on_the_results": {"notes": ["Part of At 6p lies far down, among the s bands, which pull its lower mark down to −3.1 eV, so that isn't given as a value."]}, "run_times": {"this_property": ["Our DFT code, r²SCAN+rVV10 single point with density of states, 2 runs (10 atoms, 108 k-points, 1,183-point k-mesh for the density of states): 73 s to 1.7 min each on 16 vCPUs (Intel Xeon).", "Of these, the runs added for the analysis of the shells (methods run: r²SCAN+rVV10) used 27 vCPU-minutes.", "Of these, the runs added for the analysis of the band edges (methods run: r²SCAN+rVV10) used 19 vCPU-minutes.", "A calculation may also rest on runs that weren't added for it."]}}